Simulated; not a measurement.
{"material": "P6₂22 NbGe₂(10-10) on I-42d ZnCN₂(110)", "family": "metals on semiconductors and insulators", "design": {"substrate": "ZnCN2", "film": "NbGe2", "fit": 1}, "method": "One abrupt interface between two stoichiometric slabs in vacuum, at 0 K, with the film strained to the substrate. Indices are on the axes of each space group's standard setting. Each crystal was relaxed beforehand in r²SCAN+rVV10 in VASP. The learned potential PET-MAD ranked its faces and endings, and with D3 chose the arrangement, and but for magnetic metals and some other magnets set the film's thinning and inner displacements and each slab's far face, which DFT holds as they are. r²SCAN+rVV10 in our DFT code (PAW, 480 eV, dipole correction) relaxed up to 6 Å on each side of the interface, and the same atoms of each slab alone, for up to three pairs of endings. The values are those of the pair with the highest work of separation less the cost of its two cuts, which is the potential's less what the bare slabs gain in DFT. Band edges are those of the unstrained bulk crystals in HSE06, plus any spin–orbit shift from r²SCAN in VASP, lined up by the atoms' potentials in each slab's middle, and followed to the interface along any field there.", "check_against_measurements": {"summary": "The barriers were compared with published measurements on 249 pairs, whatever face was measured and with a pair's two barriers related by its measured gap, and were 0.45 eV off for electrons and 0.53 for holes (root mean square), with the largest misses on wide gaps. Their differences between two substrates under one metal beat predicting none, though for electrons only narrowly without the gaps of over 5 eV, but those between two metals on one substrate didn't: they were 0.44 eV off against 0.38, though 70% of those measured at 0.2 eV or more had the right sign. The works were compared with those of 62 pairs, mostly from liquid drops on ceramics or glass and then raised by 28% (the median by which the solid metals' calculated surface energies exceed their liquids' measured surface tensions), and were 0.76 J/m² too high on average, most of all on nitrides, SiC and diamond, and their differences were worse than predicting none (1.04 against 0.54 J/m²). The dipole is unchecked. Where two metals' barriers were calculated to differ by 0.65 eV or more, the measured difference was typically a third of that, so a ranking of metals is the calculation's, and may not hold in real contacts. The 25 electron barriers that were calculated at 0.6 eV or less, with 1.5 eV or more for holes, were 0.5 eV too low on average. About a fifth of the library was added after this comparison: most of its magnets, ordered alloys and semimetals, every crystal of over 24 atoms, and those with Pr, Nd or a noble gas. Eleven electron barriers with those metals, seven of them Cr's, were then 0.77 eV off, or 0.43 without Cr on BN, which was 2.2 eV too low. Three more were stopped unfinished.", "properties": {"electron barrier": {"bar": "missed, with an error in a change of substrate of 0.63 eV, against a bar of 0.40 and 1.31 for predicting no change", "least_change_taken_as_resolved": "0.65 eV"}, "hole barrier": {"bar": "missed, with an error in a change of substrate of 0.80 eV, against a bar of 0.40 and 1.71 for predicting no change", "least_change_taken_as_resolved": "0.8 eV"}}, "failed": {"a barrier's change between two metals on one substrate": "an error of 0.44 eV, against a bar of 0.40 and 0.38 for predicting no change", "work of separation": "an error in a change of 1.04 J/m², against a bar of 0.45 and 0.54 for predicting no change"}}, "known_limit": "Against measurements of liquid metals on crystals with a gap, this method's works of separation did worse than predicting no change. They are those of ideal, clean faces, and can be many times the measured ones, above all on diamond, SiC and nitrides. Our DFT code often warns that a k-mesh, which is shifted off Γ, lacks the crystal's symmetry. For 107 bulk crystals with that warning, the HSE06 gaps were within 0.1 eV of VASP's. Its effect on the slabs is untested.", "warnings": ["Nothing tests how far the two crystals would react in time, or whether this interface could be grown. Other faces, endings or oxygen contents can give very different values."], "substrate": {"formula": "ZnCN2", "space_group": "I-42d", "lattice_lengths_A": [8.693, 8.693, 5.449], "face": "(110)", "cells_in_the_ending": 1, "outer_planes_before_relaxing": "N, ZnC at 0.5 Å, N₂ at 0.8 Å, ZnC at 1.1 Å", "on_the_relaxed_bare_face": "each element's outermost atom lies at a depth of 0.0 Å for N, 0.3 Å for C and 0.9 Å for Zn", "hse06_gap_eV": 4.92, "r2scan_rvv10_gap_without_spin_orbit_coupling_eV": 3.79, "spin_orbit_coupling_included": true, "bare_ionisation_energy_eV": 7.4, "bare_electron_affinity_eV": 2.48}, "film": {"formula": "NbGe2", "space_group": "P6_222", "lattice_lengths_A": [4.957, 4.957, 6.768], "face": "(10-10)", "cells_in_the_ending": 1, "outer_planes_before_relaxing": "Nb, Ge₂ at 0.7 Å, Ge at 1.4 Å, Nb₂ at 2.1 Å", "on_the_relaxed_bare_face": "each element's outermost atom lies at a depth of 0.0 Å for Nb and 0.2 Å for Ge", "note": "The lattice lengths are the unstrained crystal's, and the bare levels the strained film's.", "bare_work_function_eV": 3.81}, "fit": "3 cells of NbGe₂(10-10) on 3 of ZnCN₂(110), with [0001] along [1-1-1], in 100.5 Å² and 225 atoms; the film is strained by +0.6% and −0.8% in the plane and +0.4% along its normal", "values": {"electron_barrier_eV": 2.4, "hole_barrier_eV": 2.52, "work_of_separation_J_per_m2": 1.02, "shortest_distance_across_A": 2.09, "interface_dipole_eV": -1.07}, "standard_errors": {}, "definitions": {"electron_barrier_eV": "The substrate's conduction edge less the Fermi level.", "hole_barrier_eV": "The Fermi level less the substrate's valence edge.", "work_of_separation_J_per_m2": "The energy to part the interface into two relaxed slabs, with the film still strained.", "shortest_distance_across_A": "The shortest distance between an atom of the substrate and one of the film.", "interface_dipole_eV": "How far joining raises the film's levels against the substrate's, from where a common vacuum level puts them."}, "search": ["the learned potential PET-MAD, with D3's dispersion, relaxed 32 placings of 2 pairs of endings, and has a work of separation of 1.21 J/m² for this one", "ZnCN₂ ends, before relaxing and in one cell of its face, in N, ZnC at 0.5 Å, N₂ at 0.8 Å, ZnC at 1.1 Å", "NbGe₂ ends, before relaxing and in one cell of its face, in Nb, Ge₂ at 0.7 Å, Ge at 1.4 Å, Nb₂ at 2.1 Å", "NbGe₂ is chiral, and the search may have laid it in either hand"], "other_endings": ["in the same DFT with NbGe₂ ending in Ge₂, Ge at 0.7 Å, Nb₂ at 1.4 Å, Ge at 2.2 Å, which ranks 0.41 J/m² behind: electron barrier 2.40 eV, hole barrier 2.52 eV, dipole −0.29 eV and work of separation 0.59 J/m², with a bare work function of 4.59 eV for NbGe₂ and Ge–N nearest across (its joined cell's furthest atom, of N, moved 0.67 Å)"], "bonding": "shortest distance across 2.09 Å (Nb–N, the film's atom first); contacts within 1.17 times their covalent radii and 0.7 Å of both atoms' shortest: Nb–N 5.0 per nm² at 2.09–2.44 Å, Ge–Zn 2.0 per nm² at 2.51 Å, Nb–Zn 2.0 per nm² at 2.69–2.76 Å", "structure": {"cell_A": [[-2.725, 6.147, 0.0], [-13.623, -6.147, 0.0], [0.0, 0.0, 44.8]], "symbols": "N C Zn N N Zn C N N C Zn N N Zn C N N C Zn N N Zn C N N C Zn N N Zn C N N C Zn N N Zn C N N C Zn N N Zn C N N C Zn N N Zn C N N C Zn N N Zn C N N C Zn N N Zn C N N C Zn N N Zn C N N C Zn N N Zn C N N C Zn N N Zn C N N C Zn N N Zn C N N C Zn N N Zn C N N C Zn N N Zn C N N C Zn N N Zn C N N C Zn N N Zn C N N C Zn N N Zn C N Ge Ge Ge Nb Nb Ge Ge Ge Nb Ge Ge Ge Nb Nb Ge Ge Ge Nb Ge Ge Ge Nb Nb Ge Ge Ge Nb Ge Ge Ge Nb Nb Ge Ge Ge Nb Ge Ge Ge Nb Nb Ge Ge Ge Nb Ge Ge Ge Nb Nb Ge Ge Ge Nb Ge Ge Ge Nb Nb Ge Ge Ge Nb Ge Ge Ge Nb Nb Ge Ge Ge Nb Ge Ge Ge Nb Nb Ge Ge Ge Nb", "substrate_atoms": 144, "positions_from_the_learned_potential_A": [[-7.2, 1.43, 7.2], [-6.1, 1.83, 7.43], [-4.85, 4.11, 8.02], [-4.94, 2.26, 7.63], [-3.66, -0.87, 7.95], [-8.86, 1.15, 8.07], [-4.78, -1.21, 8.3], [-5.88, -1.47, 8.74], [-8.66, 1.42, 10.13], [-7.54, 1.14, 10.52], [-3.4, 4.97, 10.72], [-6.42, 0.79, 10.88], [-5.02, 3.85, 10.97], [-4.78, 1.84, 11.22], [-6.13, 4.22, 11.33], [-4.51, -1.6, 11.74], [-9.97, 1.61, 13.2], [-8.85, 1.95, 13.59], [-4.77, -1.82, 13.72], [-7.74, 2.33, 13.92], [-3.65, 5.41, 14.08], [-6.13, 1.26, 14.28], [-4.77, 5.02, 14.41], [-5.88, 4.69, 14.8], [-5.88, 1.46, 16.28], [-10.22, 1.13, 16.66], [-3.41, -1.26, 16.8], [-9.1, 0.74, 17.0], [-7.74, 3.81, 17.15], [-7.49, 1.82, 17.35], [-6.13, -1.95, 17.49], [-4.52, 4.53, 17.87], [-7.2, 1.58, 19.39], [-6.11, 1.96, 19.79], [-4.8, 4.37, 19.83], [-5.03, 2.39, 20.16], [-3.61, -0.61, 20.27], [-8.76, 1.1, 20.51], [-4.74, -1.03, 20.46], [-5.86, -1.44, 20.73], [-8.42, 1.22, 22.56], [-7.44, 0.73, 23.12], [-3.41, 4.98, 22.85], [-6.47, 0.22, 23.64], [-4.88, 3.82, 23.41], [-4.27, 2.0, 24.01], [-6.02, 4.24, 23.58], [-4.41, -1.48, 23.77], [-1.75, 1.43, 7.2], [-14.28, -4.32, 7.43], [-13.02, -2.03, 8.02], [-13.12, -3.89, 7.63], [-14.56, -0.87, 7.95], [-3.41, 1.15, 8.07], [-15.68, -1.21, 8.3], [-3.16, 4.68, 8.74], [-3.21, 1.42, 10.13], [-2.09, 1.14, 10.52], [-11.58, -1.18, 10.72], [-0.97, 0.79, 10.88], [-13.19, -2.3, 10.97], [-12.96, -4.31, 11.22], [-14.3, -1.92, 11.33], [-15.4, -1.6, 11.74], [-4.52, 1.61, 13.2], [-3.41, 1.95, 13.59], [-2.04, 4.33, 13.72], [-2.29, 2.33, 13.92], [-11.83, -0.74, 14.08], [-0.68, 1.26, 14.28], [-12.94, -1.13, 14.41], [-14.06, -1.46, 14.8], [-14.06, -4.69, 16.28], [-4.77, 1.13, 16.66], [-14.3, -1.26, 16.8], [-3.65, 0.74, 17.0], [-2.29, 3.81, 17.15], [-2.04, 1.82, 17.35], [-3.41, 4.2, 17.49], [-12.69, -1.61, 17.87], [-1.78, 1.68, 19.36], [-14.28, -4.21, 19.75], [-12.97, -1.88, 19.82], [-13.16, -3.88, 20.12], [-14.55, -0.76, 20.21], [-3.36, 1.37, 20.49], [-15.7, -1.03, 20.51], [-3.23, 4.91, 20.88], [-2.85, 1.75, 22.44], [-1.84, 1.34, 22.97], [-11.62, -1.62, 22.94], [-0.88, 0.85, 23.58], [-13.21, -2.56, 23.84], [-12.37, -5.27, 23.68], [-14.21, -1.88, 23.59], [-15.14, -1.14, 23.37], [-12.65, 1.43, 7.2], [-11.55, 1.83, 7.43], [-7.57, -2.03, 8.02], [-10.39, 2.26, 7.63], [-9.11, -0.87, 7.95], [-11.58, -4.99, 8.07], [-10.23, -1.21, 8.3], [-11.33, -1.47, 8.74], [-11.38, -4.73, 10.13], [-12.99, 1.14, 10.52], [-6.13, -1.18, 10.72], [-11.87, 0.79, 10.88], [-7.75, -2.3, 10.97], [-10.23, 1.84, 11.22], [-8.85, -1.92, 11.33], [-9.96, -1.6, 11.74], [-12.69, -4.53, 13.2], [-11.58, -4.2, 13.59], [-10.22, -1.82, 13.72], [-10.46, -3.81, 13.92], [-6.38, -0.74, 14.08], [-11.58, 1.26, 14.28], [-7.49, -1.13, 14.41], [-8.61, -1.46, 14.8], [-11.33, 1.46, 16.28], [-12.94, -5.02, 16.66], [-8.85, -1.26, 16.8], [-14.55, 0.74, 17.0], [-10.46, -2.33, 17.15], [-10.22, -4.33, 17.35], [-11.58, -1.95, 17.49], [-7.24, -1.61, 17.87], [-12.61, 1.57, 19.33], [-11.49, 1.84, 19.72], [-7.52, -1.95, 19.81], [-10.36, 2.19, 20.06], [-9.13, -0.88, 20.3], [-11.5, -4.9, 20.4], [-10.26, -1.26, 20.6], [-11.37, -1.61, 20.96], [-11.03, -4.69, 22.37], [-12.68, 0.97, 22.74], [-6.03, -1.53, 22.66], [-11.64, 0.46, 23.11], [-7.64, -2.66, 22.79], [-10.06, 1.57, 23.63], [-8.71, -2.27, 23.19], [-9.8, -1.93, 23.66], [-10.1, 2.74, 37.6], [-11.8, -0.69, 37.6], [-9.59, -2.06, 36.94], [-12.5, 1.56, 36.18], [-9.4, 0.48, 36.18], [-11.86, -3.08, 35.71], [-11.64, -0.55, 34.81], [-10.26, 2.58, 34.81], [-9.59, -2.06, 34.01], [-12.56, 1.52, 33.39], [-9.33, 0.52, 33.39], [-11.86, -3.08, 32.7], [-10.27, 2.55, 31.93], [-11.63, -0.52, 31.93], [-9.59, -2.06, 31.18], [-9.39, 0.5, 30.49], [-12.5, 1.53, 30.49], [-11.86, -3.08, 29.82], [-10.26, 2.55, 29.04], [-11.62, -0.53, 29.06], [-9.57, -2.07, 28.49], [-12.55, 1.55, 27.71], [-9.34, 0.46, 27.7], [-11.86, -3.04, 26.8], [-11.55, -0.39, 26.22], [-10.41, 2.29, 26.05], [-9.64, -2.03, 25.75], [-14.64, 0.69, 37.6], [-2.71, 3.4, 37.6], [-14.13, -4.11, 36.94], [-3.42, 5.65, 36.18], [-13.94, -1.57, 36.18], [-2.77, 1.02, 35.71], [-2.56, 3.55, 34.81], [-14.8, 0.53, 34.81], [-14.13, -4.11, 34.01], [-3.48, 5.61, 33.39], [-13.87, -1.53, 33.39], [-2.78, 1.01, 32.7], [-14.81, 0.5, 31.93], [-2.55, 3.58, 31.93], [-14.13, -4.11, 31.18], [-13.94, -1.55, 30.48], [-3.42, 5.63, 30.47], [-2.77, 1.03, 29.79], [-14.84, 0.53, 29.08], [-2.53, 3.57, 29.01], [-14.14, -4.1, 28.33], [-3.45, 5.64, 27.65], [-13.92, -1.52, 27.7], [-2.77, 1.09, 26.56], [-2.41, 3.72, 26.13], [-14.86, 0.5, 26.17], [-14.04, -4.01, 25.49], [-5.56, 4.79, 37.6], [-7.26, 1.36, 37.6], [-5.05, -0.01, 36.94], [-7.96, 3.6, 36.18], [-4.86, 2.53, 36.18], [-7.32, -1.03, 35.71], [-7.1, 1.5, 34.81], [-5.72, 4.63, 34.81], [-5.05, -0.01, 34.01], [-8.02, 3.56, 33.39], [-4.79, 2.57, 33.39], [-7.32, -1.03, 32.7], [-5.73, 4.6, 31.93], [-7.09, 1.53, 31.93], [-5.04, -0.01, 31.18], [-4.84, 2.54, 30.49], [-7.97, 3.58, 30.48], [-7.31, -1.04, 29.79], [-5.73, 4.61, 29.09], [-7.07, 1.51, 29.04], [-5.04, -0.0, 28.33], [-8.0, 3.58, 27.7], [-4.78, 2.54, 27.7], [-7.32, -1.1, 26.7], [-6.95, 1.64, 26.26], [-5.81, 4.61, 26.42], [-5.12, -0.08, 25.44]], "relaxed_positions_A": [[-7.2, 1.43, 7.2], [-6.1, 1.83, 7.43], [-4.85, 4.11, 8.02], [-4.94, 2.26, 7.63], [-3.66, -0.87, 7.95], [-8.86, 1.15, 8.07], [-4.78, -1.21, 8.3], [-5.88, -1.47, 8.74], [-8.66, 1.42, 10.13], [-7.54, 1.14, 10.52], [-3.4, 4.97, 10.72], [-6.42, 0.79, 10.88], [-5.02, 3.85, 10.97], [-4.78, 1.84, 11.22], [-6.13, 4.22, 11.33], [-4.51, -1.6, 11.74], [-9.97, 1.61, 13.2], [-8.85, 1.95, 13.59], [-4.77, -1.82, 13.72], [-7.74, 2.33, 13.92], [-3.65, 5.41, 14.08], [-6.13, 1.26, 14.28], [-4.77, 5.02, 14.41], [-5.88, 4.69, 14.8], [-5.88, 1.46, 16.28], [-10.22, 1.13, 16.66], [-3.41, -1.26, 16.8], [-9.1, 0.74, 17.0], [-7.74, 3.81, 17.15], [-7.49, 1.82, 17.35], [-6.13, -1.95, 17.49], [-4.52, 4.53, 17.87], [-7.2, 1.59, 19.38], [-6.11, 1.98, 19.79], [-4.8, 4.42, 19.85], [-5.03, 2.43, 20.17], [-3.61, -0.57, 20.27], [-8.75, 1.13, 20.54], [-4.74, -1.0, 20.47], [-5.85, -1.41, 20.77], [-8.41, 1.24, 22.57], [-7.46, 0.7, 23.13], [-3.35, 4.98, 22.86], [-6.52, 0.14, 23.67], [-4.86, 3.87, 23.4], [-4.19, 2.12, 24.18], [-5.99, 4.3, 23.56], [-4.4, -1.43, 23.77], [-1.75, 1.43, 7.2], [-14.28, -4.32, 7.43], [-13.02, -2.03, 8.02], [-13.12, -3.89, 7.63], [-14.56, -0.87, 7.95], [-3.41, 1.15, 8.07], [-15.68, -1.21, 8.3], [-3.16, 4.68, 8.74], [-3.21, 1.42, 10.13], [-2.09, 1.14, 10.52], [-11.58, -1.18, 10.72], [-0.97, 0.79, 10.88], [-13.19, -2.3, 10.97], [-12.96, -4.31, 11.22], [-14.3, -1.92, 11.33], [-15.4, -1.6, 11.74], [-4.52, 1.61, 13.2], [-3.41, 1.95, 13.59], [-2.04, 4.33, 13.72], [-2.29, 2.33, 13.92], [-11.83, -0.74, 14.08], [-0.68, 1.26, 14.28], [-12.94, -1.13, 14.41], [-14.06, -1.46, 14.8], [-14.06, -4.69, 16.28], [-4.77, 1.13, 16.66], [-14.3, -1.26, 16.8], [-3.65, 0.74, 17.0], [-2.29, 3.81, 17.15], [-2.04, 1.82, 17.35], [-3.41, 4.2, 17.49], [-12.69, -1.61, 17.87], [-1.8, 1.7, 19.36], [-14.29, -4.19, 19.75], [-12.97, -1.84, 19.85], [-13.16, -3.85, 20.1], [-14.55, -0.72, 20.16], [-3.36, 1.42, 20.56], [-15.69, -1.0, 20.48], [-3.21, 4.94, 20.86], [-2.86, 1.76, 22.48], [-1.83, 1.34, 22.98], [-11.59, -1.64, 22.97], [-0.85, 0.85, 23.56], [-13.18, -2.6, 23.8], [-12.34, -5.24, 23.73], [-14.15, -1.88, 23.54], [-15.08, -1.12, 23.32], [-12.65, 1.43, 7.2], [-11.55, 1.83, 7.43], [-7.57, -2.03, 8.02], [-10.39, 2.26, 7.63], [-9.11, -0.87, 7.95], [-11.58, -4.99, 8.07], [-10.23, -1.21, 8.3], [-11.33, -1.47, 8.74], [-11.38, -4.73, 10.13], [-12.99, 1.14, 10.52], [-6.13, -1.18, 10.72], [-11.87, 0.79, 10.88], [-7.75, -2.3, 10.97], [-10.23, 1.84, 11.22], [-8.85, -1.92, 11.33], [-9.96, -1.6, 11.74], [-12.69, -4.53, 13.2], [-11.58, -4.2, 13.59], [-10.22, -1.82, 13.72], [-10.46, -3.81, 13.92], [-6.38, -0.74, 14.08], [-11.58, 1.26, 14.28], [-7.49, -1.13, 14.41], [-8.61, -1.46, 14.8], [-11.33, 1.46, 16.28], [-12.94, -5.02, 16.66], [-8.85, -1.26, 16.8], [-14.55, 0.74, 17.0], [-10.46, -2.33, 17.15], [-10.22, -4.33, 17.35], [-11.58, -1.95, 17.49], [-7.24, -1.61, 17.87], [-12.6, 1.57, 19.33], [-11.47, 1.86, 19.7], [-7.51, -1.92, 19.84], [-10.34, 2.21, 20.02], [-9.12, -0.85, 20.29], [-11.5, -4.85, 20.41], [-10.24, -1.25, 20.59], [-11.35, -1.63, 20.95], [-11.02, -4.69, 22.37], [-12.66, 0.96, 22.69], [-6.04, -1.61, 22.71], [-11.61, 0.44, 23.03], [-7.66, -2.7, 22.73], [-10.06, 1.58, 23.66], [-8.72, -2.31, 23.16], [-9.78, -1.99, 23.7], [-10.11, 2.72, 37.6], [-11.81, -0.71, 37.6], [-9.6, -2.08, 36.95], [-12.51, 1.54, 36.18], [-9.41, 0.46, 36.18], [-11.87, -3.1, 35.71], [-11.65, -0.57, 34.81], [-10.27, 2.57, 34.81], [-9.6, -2.07, 34.02], [-12.57, 1.5, 33.39], [-9.34, 0.5, 33.39], [-11.87, -3.1, 32.71], [-10.28, 2.54, 31.93], [-11.64, -0.54, 31.93], [-9.6, -2.07, 31.18], [-9.39, 0.48, 30.48], [-12.52, 1.51, 30.48], [-11.87, -3.09, 29.79], [-10.29, 2.53, 29.04], [-11.61, -0.53, 29.03], [-9.58, -2.07, 28.51], [-12.57, 1.56, 27.67], [-9.36, 0.45, 27.67], [-11.89, -3.06, 26.87], [-11.54, -0.32, 26.14], [-10.45, 2.31, 26.03], [-9.68, -2.02, 25.79], [-14.65, 0.67, 37.6], [-2.73, 3.39, 37.6], [-14.14, -4.12, 36.95], [-3.43, 5.64, 36.18], [-13.95, -1.59, 36.18], [-2.78, 1.0, 35.71], [-2.57, 3.53, 34.81], [-14.81, 0.52, 34.81], [-14.14, -4.12, 34.02], [-3.49, 5.6, 33.39], [-13.88, -1.55, 33.39], [-2.79, 1.0, 32.71], [-14.82, 0.49, 31.93], [-2.56, 3.56, 31.93], [-14.14, -4.12, 31.18], [-13.94, -1.56, 30.47], [-3.43, 5.61, 30.46], [-2.78, 1.01, 29.79], [-14.87, 0.5, 29.07], [-2.53, 3.56, 29.02], [-14.16, -4.13, 28.37], [-3.48, 5.62, 27.6], [-13.91, -1.55, 27.68], [-2.77, 1.09, 26.53], [-2.38, 3.75, 26.06], [-14.88, 0.45, 26.19], [-14.05, -4.06, 25.55], [-5.57, 4.77, 37.6], [-7.27, 1.34, 37.6], [-5.06, -0.03, 36.95], [-7.97, 3.59, 36.18], [-4.87, 2.51, 36.18], [-7.33, -1.05, 35.71], [-7.11, 1.48, 34.81], [-5.73, 4.62, 34.81], [-5.06, -0.02, 34.02], [-8.03, 3.55, 33.39], [-4.8, 2.55, 33.39], [-7.33, -1.05, 32.71], [-5.74, 4.58, 31.93], [-7.1, 1.51, 31.93], [-5.06, -0.02, 31.18], [-4.85, 2.52, 30.48], [-7.97, 3.56, 30.46], [-7.31, -1.05, 29.77], [-5.77, 4.59, 29.11], [-7.05, 1.5, 29.02], [-5.03, -0.01, 28.36], [-8.03, 3.56, 27.65], [-4.75, 2.54, 27.7], [-7.33, -1.07, 26.78], [-6.88, 1.74, 26.2], [-5.83, 4.63, 26.46], [-5.13, -0.07, 25.43]], "largest_force_eV_per_A": 0.058}, "run_times": ["structure search with the learned potential PET-MAD and D3 (225 atoms): 774 s on 16 vCPUs (AMD EPYC).", "r²SCAN+rVV10 potentials and edges of a bulk crystal in our DFT code (16 atoms): 10 s on 16 vCPUs (AMD EPYC).", "HSE06 band edges of a bulk crystal in our DFT code (16 atoms): 15 s on 16 vCPUs (AMD EPYC).", "r²SCAN+rVV10 relaxation of a slab in our DFT code, 6 runs (81 to 225 atoms): 110 to 3,957 s each on 16 vCPUs (AMD EPYC, Intel Xeon).", "r²SCAN+rVV10 single point of a slab in our DFT code, 2 runs (225 atoms): 272 to 317 s each on 60 vCPUs (Intel Xeon).", "r²SCAN+rVV10 single point of a slab in our DFT code, 3 runs (81 to 144 atoms): 108 to 208 s each on 16 vCPUs (Intel Xeon)."]}